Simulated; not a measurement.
{"reaction": "Ti(CH3)Cl3 + SiCl2 → Ti(SiCl3)(CH3)Cl2", "what": "Insertion in the gas: SiCl2 inserts into the Ti–Cl bond.", "about": "One reaction of two uncharged molecules in the gas. The first is a precursor for atomic layer or chemical vapour deposition, a fragment of one or the product of its earlier exchanges, and the other a co-reactant, etchant, by-product or radical that it may meet. Such reactions run where doses overlap, and are only analogues of those on a surface. The reaction was listed by rule, so the same pair may react faster in another way, and its molecules may never have been made. Each is taken as a monomer, though some, such as BH3 and many of Al's, dimerise. Formulas show which atoms are joined, and no multiple bonds.", "method": {"program": "PySCF 2.15.1, in Gaussian basis sets with density fitting. Elements beyond Kr have scalar-relativistic core potentials, and lighter ones no relativity.", "search": "The learned potential OrbMol-v2 searched each molecule's shapes, conformers and spins. It sought the path from random guesses with the bonds half made, and by drawing the free molecules together, and followed each saddle down on both sides. Isomers of one complex are taken to interconvert freely.", "structures": "The lowest few forms of each molecule and the lowest path's saddles were relaxed in ωB97X-D3(BJ), in def2-TZVP with def2-SVP on C and H. So were that path's intermediates, and the reactants' complex and the deepest one where the potential binds them by over 34 kJ/mol, in one whole spin. That functional also gave the harmonic vibrations (by finite differences), the dipoles, the Mayer bond orders and the Hirshfeld charges, whose free atoms are spherical, spin-restricted Hartree–Fock ones.", "energies": "Single points on those structures in def2-TZVPD, with no counterpoise correction. ωB97M-V is the main method, and each molecule has the spin that is lowest in it. Open shells are unrestricted, and so is a singlet saddle, pair's complex or molecule with a partly filled d shell, where ωB97X-D3(BJ) finds that lower. Those states were tested for stability only in that functional, from which the others start. The d⁰ molecules of Cr, Ru and Os were tested too, unless a doubt says otherwise, but are taken as open shells only where all four functionals prefer that by 8 kJ/mol or more, since exact exchange favours it. Other singlet molecules are restricted and untested. r²SCAN has no exact exchange, and usually puts barriers too low. Spin–orbit coupling is left out, but for the levels of free O, OH and halogen atoms, which are from separate first-order PBE0 runs in our DFT code.", "CCSD(T)": "On restricted Hartree–Fock orbitals with a frozen core, in def2-TZVPP, plus MP2's change on going to def2-QZVPP. It isn't extrapolated to a complete basis. Transition metals' outer s and p shells, and the d shells of Ga to Br and In to I, are correlated in these valence bases with no counterpoise correction, which overbinds their saddles and complexes (by up to 26 kJ/mol, or 39%, in a few tests in MP2).", "thermal_terms": "Ideal gases at 1 bar, of rigid rotors with unscaled harmonic vibrations, each in one conformer. The entropy of modes under about 100 cm⁻¹ is damped by Grimme's formula. All the methods share these terms."}, "known_errors": ["Against measurements on small molecules, ωB97M-V missed three of our five marks. Its reaction enthalpies are off by 7 kJ/mol on average (8%) in 27 cases with no transition metal, which passed, and by 20 (24%) in 14 with one, which missed. Its 16 rates of abstraction are off threefold on average, which passed. Its 12 other rates are off twentyfold, and their changes between like cases by 106%, which missed. The worst are its only two of transition metals: Ti(NMe2)4 with NH3 is ten million times too slow, for no known reason, and Fe(CO)4 with H2, which changes spin, 20,000 times too fast. Its 20 activation energies are off by 7 kJ/mol (42%), which missed. In that order CCSD(T), which lacks that Ti case, is off by 6%, 16%, elevenfold, eightfold and 21%. Four more cases have no calculated rate. Nearly all the rates are of silanes and germanes, and none is of Mo, W, Ru, Rh or Ir, nor of an exchange between centres, a silylation, an addition to an oxo or a transfer of O.", "In 47 random cases with a rate, most of them small, a separate search from other random starts gave one over ten times higher in 1 (2%), by 300,000 times, and over ten times lower in 2.", "DFT refines only the potential's lowest saddle for a stage, unless that fails. "], "molecules": {"Ti(CH3)Cl3": {"spin": "singlet", "reacting_bonds": ["Ti–Cl 2.17 Å, order 1.15"], "dipole_D": 1.74, "symmetry_number": 3}, "SiCl2": {"spin": "singlet", "dipole_D": 0.89, "symmetry_number": 2}, "Ti(SiCl3)(CH3)Cl2": {"spin": "singlet", "reacting_bonds": ["Ti–Si 2.51 Å, order 0.90", "Si–Cl 2.04 Å, order 1.19"], "dipole_D": 2.7, "symmetry_number": 1}}, "the_parted_bond_in_the_product": "Ti–Cl 3.78 Å, order 0.04", "reaction_enthalpy_at_298_K_kJ_mol": {"ωB97M-V": -53.1, "PW6B95-D3(BJ)": -55.6, "PBE0-D3(BJ)": -69.3, "r²SCAN-D4": -59.2, "CCSD(T)": -51.0, "range": "18.3 kJ/mol, 32% of their mean size", "signs": "agree"}, "of_which_zero_point_kJ_mol": 2.5, "reaction_entropy_at_298_K_J_mol_K": -156.2, "ωB97M-V_reaction_free_energy_at_1_bar_kJ_mol": {"100 °C": 6.8, "200 °C": 24.5, "300 °C": 42.4, "400 °C": 60.3}, "paths": [{"whole_spin": "singlet", "tries": 240, "path": "The lowest found, which DFT didn't confirm whole, so it has no rate. A lower one may exist.", "stages": [{"no_saddle_in_DFT": "The potential has one between the reactants' complex and the product. DFT converged one from it, but its descents didn't reach those minima.", "electronic_energy_of_the_potentials_saddle_over_the_free_reactants_kJ_mol": {"ωB97M-V": -14.4, "PW6B95-D3(BJ)": -24.1, "PBE0-D3(BJ)": -30.1, "r²SCAN-D4": -26.8, "range": "15.7 kJ/mol, 66% of their mean size", "signs": "agree"}}], "lowest_complexes_found": [{"what": "the reactants' complex", "enthalpy_over_the_free_reactants_at_298_K_kJ_mol": {"ωB97M-V": -28.5, "PW6B95-D3(BJ)": -41.1, "PBE0-D3(BJ)": -33.7, "r²SCAN-D4": -24.4, "range": "16.7 kJ/mol, 52% of their mean size", "signs": "agree"}, "entropy_at_298_K_J_mol_K": -177.0, "parting": ["Ti–Cl 2.61 Å, order 0.41"], "forming": ["Ti–Si 3.17 Å, order 0.05", "Si–Cl 2.21 Å, order 0.86"], "other_bonds_between_the_two": ["Ti–Cl 2.60 Å, order 0.44", "Ti–Cl 2.59 Å, order 0.44"], "charge_on_the_first_reactants_atoms_e": -0.07}]}], "run_times": ["search over shapes, conformers and spins, with the learned potential OrbMol-v2, 3 runs (3 to 11 atoms): 10 to 31 s each on 4 vCPUs (AMD EPYC, Intel Xeon).", "ωB97X-D3(BJ) relaxations and vibrations, and single points in four functionals, in PySCF, 2 runs (8 to 11 atoms): 237 to 1,223 s each on 8 vCPUs (AMD EPYC).", "ωB97X-D3(BJ) relaxations and vibrations, and single points in four functionals, in PySCF (3 atoms): 74 s on 4 vCPUs (AMD EPYC).", "search for a reaction's path, with the learned potential OrbMol-v2, 2 runs (11 atoms): 227 to 371 s each on 16 vCPUs (AMD EPYC).", "ωB97X-D3(BJ) saddle search and vibrations, and single points in four functionals, in PySCF (11 atoms): 9,684 s on 8 vCPUs (AMD EPYC).", "ωB97X-D3(BJ) relaxation of a complex, its vibrations, and single points in four functionals, in PySCF (11 atoms): 1,364 s on 8 vCPUs (AMD EPYC).", "CCSD(T) in a triple-zeta basis, and MP2 in that and a quadruple-zeta one, in PySCF (8 atoms): 796 s on 8 vCPUs (AMD EPYC).", "CCSD(T) in a triple-zeta basis, and MP2 in that and a quadruple-zeta one, in PySCF (3 atoms): 32 s on 4 vCPUs (AMD EPYC).", "CCSD(T) in a triple-zeta basis, and MP2 in that and a quadruple-zeta one, in PySCF (11 atoms): 3,302 s on 16 vCPUs (AMD EPYC)."]}